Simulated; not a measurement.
{"formula": "Ca2SiN2", "space_group": "Cmce", "property": "orbital make-up of the electronic states", "method": {"name": "r²SCAN, with Löwdin's projections of the states", "program": "our DFT code", "known_error": "In our tests on 61 crystals, our DFT code and VASP agreed within 0.05 eV on a centre and 1 point on a share nine times in ten, but another choice of orbitals often changes a share by 10 to 60% of itself, and typically moves a centre by 0.1 eV, or by 0.3 for an early metal's d and 0.7 for a metal's p."}, "notes": ["Our DFT code projects the states on free atoms' orbitals, made orthogonal by Löwdin's method, and our own script averages over energy, so counts and shares are approximate.", "A shell's centre is the mean energy of the middle 80% of its filled states, over all its element's atoms, and its marks are the means around their 10% and 90% points. Its count includes its share of the bonds, so a formally empty shell has one too.", "What a shell has below the lowest energy that is counted, as in the 2s bands of N, O and F, is left out, so its count can be short.", "Energies are from the Fermi level, and states are counted down to −12 eV. A shell may have gaps between its marks, so its centre is a mean and needn't be a level. Weight in a distant band can pull a mark far out, and the centre too.", "Densities of states are of both spins, and are converged to about 5%, except beside narrow peaks and in dips. Those at the Fermi level are averaged over about 0.1 eV, so beside a steep edge they take in its tail.", "The rest of the states lies in shells that aren't named, such as most elements' outer s, or in no orbital, as between the atoms. Most metals' empty p shells aren't projected on, so their neighbours' counts and shares take in part of that weight.", "The empty d shell of Ca is projected on for the shares, and not for the counts.", "The d shell of Ca is wide enough to take in part of the neighbours' states, so its weight at the Fermi level can be too high."], "caution": "The crystal's structure or ground state is in some doubt; see the notes after the results.", "structure": {"cell": {"a": 4.98, "b": 10.715, "c": 11.341}, "sites": [["Ca", "8f", 0, 0.0496, 0.1399], ["Ca", "8f", 0, 0.1417, 0.562], ["Si", "8f", 0, 0.2355, 0.321], ["N", "8f", 0, 0.0783, 0.3579], ["N", "8f", 0, 0.1591, 0.9348]], "relaxed_in": "r²SCAN", "starting_structure": "a guess, made by putting other elements into a known structure and scaling its cell"}, "values": {"filled_shells": {"Si 3p": {"electrons_per_atom": 2.0, "centre_eV": -4.1, "lower_mark_eV": -6.6, "upper_mark_eV": -1.3}, "N 2p": {"electrons_per_atom": 4.7, "centre_eV": -3.37, "lower_mark_eV": -5.6, "upper_mark_eV": -1.9}}, "states_at_the_fermi_level_per_eV_per_atom": 0.044, "mean_states_per_eV_per_atom_in_ranges_from_the_fermi_level": {"−1.5 to 0 eV": 0.1, "−0.3 to 0 eV": 0.067, "0 to 0.3 eV": 0.064, "0 to 1.5 eV": 0.08}, "shares_at_the_fermi_level_percent": {"Si 3p": 32, "N 2p": 30, "Ca 3d": 22, "the rest": 16}, "states_at_the_fermi_level_per_eV_per_atom_of_its_element": {"Ca 3d": 0.025, "Si 3p": 0.07, "N 2p": 0.034}}, "ground_state": {"method": "r²SCAN", "program": "our DFT code", "energy_above_hull_meV_per_atom": 64, "magnetic_order": "none"}, "notes_on_the_results": {"notes": ["Within 1.5 eV of the Fermi level the density of states, per eV and atom and averaged over about 0.1 eV, is highest (0.27) at the lower end of that range. Within 1.5 eV of the Fermi level it is lowest (0.029) at −0.05 eV.", "The remaining notes are on the crystal's structure and ground state.", "The ground state's bands, in r²SCAN, touch or overlap only slightly, and that functional can close a real gap."]}, "run_times": {"this_property": ["Our DFT code, r²SCAN single point with density of states, 2 runs (20 atoms, 192 k-points, 1,350-point k-mesh for the density of states): 55 to 56 s each on 16 vCPUs (AMD EPYC).", "Of these, the runs added for the analysis of the shells (methods run: r²SCAN) used 15 vCPU-minutes.", "Of these, the runs added for the analysis of the Fermi level (methods run: r²SCAN) used 15 vCPU-minutes.", "A calculation may also rest on runs that weren't added for it."]}}